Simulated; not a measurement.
{"material": "Fm-3m GeTe(110) on Ia-3 Mg₃P₂(110)", "family": "junctions of semiconductors and insulators", "design": {"substrate": "Mg3P2", "film": "GeTe Fm-3m", "fit": 1}, "method": "One abrupt interface between two stoichiometric slabs in vacuum, at 0 K, with the film strained to the substrate. Indices are on the axes of each space group's standard setting. Each crystal was relaxed beforehand in r²SCAN+rVV10 in VASP. The learned potential PET-MAD ranked its faces and endings, and with D3 chose the arrangement, and but for magnetic metals and some other magnets set the film's thinning and inner displacements and each slab's far face, which DFT holds as they are. r²SCAN+rVV10 in our DFT code (PAW, 480 eV, dipole correction) relaxed up to 6 Å on each side of the interface, and the same atoms of each slab alone, for up to three pairs of endings. The values are those of the pair with the highest work of separation less the cost of its two cuts, which is the potential's less what the bare slabs gain in DFT. Band edges are those of the unstrained bulk crystals in HSE06, plus any spin–orbit shift from r²SCAN in VASP, lined up by the atoms' potentials in each slab's middle, and followed to the interface along any field there.", "check_against_measurements": {"summary": "The valence offsets were compared with published measurements on 103 pairs, whatever face was measured, and the conduction offsets on 40, many of them derived from measured gaps. They were 0.91 and 0.93 eV off (root mean square). Half of the valence offsets were within 0.38 eV, but 19 missed by over 1 eV, and the worst by 3.9 eV. Sorted afterwards, those with a face that is said to be made neutral by a partly filled plane, or with a warning of a field, did no better than predicting no change, and those with a gap of over 6 eV were about 1.2 eV off. The work and the dipole are unchecked. About a fifth of the library was added after this comparison: most of its magnets, ordered alloys and semimetals, every crystal of over 24 atoms, and those with Pr, Nd or a noble gas.", "properties": {"valence offset": {"bar": "missed, with a mean error in a change of 0.92 eV, against a bar of 0.35 and 1.76 for predicting no change", "least_change_taken_as_resolved": "0.95 eV"}, "conduction offset": {"bar": "missed, with a mean error in a change of 0.70 eV, against a bar of 0.35 and 1.42 for predicting no change", "least_change_taken_as_resolved": "0.95 eV"}}}, "known_limit": "Our DFT code often warns that a k-mesh, which is shifted off Γ, lacks the crystal's symmetry. For 107 bulk crystals with that warning, the HSE06 gaps were within 0.1 eV of VASP's. Its effect on the slabs is untested.", "warnings": ["Spin–orbit coupling may close or invert GeTe's gap, which these edges don't allow for, so they may be out by a few tenths of an eV.", "Only those faces of Mg₃P₂ that have small cells were tried, so it may have one of lower energy.", "Nothing tests how far the two crystals would react in time, or whether this interface could be grown. Other faces, endings or oxygen contents can give very different values."], "substrate": {"formula": "Mg3P2", "space_group": "Ia-3", "lattice_lengths_A": [11.969, 11.969, 11.969], "face": "(110)", "cells_in_the_ending": 1, "outer_planes_before_relaxing": "Mg₄P₃, Mg₂P at 0.4 Å, Mg₃P₃ at 2.2 Å, Mg₃P at 2.5 Å", "on_the_relaxed_bare_face": "each element's outermost atom lies at a depth of 0.0 Å for P and 0.3 Å for Mg", "hse06_gap_eV": 2.23, "r2scan_rvv10_gap_without_spin_orbit_coupling_eV": 1.91, "spin_orbit_coupling_included": false, "bare_ionisation_energy_eV": 5.54, "bare_electron_affinity_eV": 3.31}, "film": {"formula": "GeTe", "space_group": "Fm-3m", "lattice_lengths_A": [5.945, 5.945, 5.945], "face": "(110)", "cells_in_the_ending": 1, "outer_planes_before_relaxing": "GeTe, GeTe at 2.1 Å", "on_the_relaxed_bare_face": "each element's outermost atom lies at a depth of 0.0 Å for Te and 0.3 Å for Ge", "note": "The lattice lengths are the unstrained crystal's, and the bare levels the strained film's.", "hse06_gap_eV": 0.28, "r2scan_rvv10_gap_without_spin_orbit_coupling_eV": 0.12, "spin_orbit_coupling_included": true, "bare_ionisation_energy_eV": 4.57, "bare_electron_affinity_eV": 4.29}, "fit": "4 cells of GeTe(110) on 1 of Mg₃P₂(110), with [1-11] along [1-1-1], in 101.3 Å² and 188 atoms; the film is strained by +0.7% and +0.7% in the plane and −0.3% along its normal", "values": {"valence_offset_eV": 1.71, "conduction_offset_eV": -0.24, "work_of_separation_J_per_m2": 0.96, "shortest_distance_across_A": 2.45, "interface_dipole_eV": 0.74, "alignment": "straddling (type I), with the lower conduction edge in GeTe and the higher valence edge in GeTe"}, "standard_errors": {"work_of_separation_J_per_m2": 0.01, "valence_offset_eV": 0.01, "conduction_offset_eV": 0.01, "interface_dipole_eV": 0.04}, "definitions": {"valence_offset_eV": "The film's valence edge less the substrate's.", "conduction_offset_eV": "The film's conduction edge less the substrate's.", "work_of_separation_J_per_m2": "The energy to part the interface into two relaxed slabs, with the film still strained.", "shortest_distance_across_A": "The shortest distance between an atom of the substrate and one of the film.", "interface_dipole_eV": "How far joining raises the film's levels against the substrate's, from where a common vacuum level puts them.", "standard_errors": "Rough allowances for tied endings, a field in a slab, charge in r²SCAN's bands or a semimetal's gap on the k-mesh. They aren't statistical, and leave out the method's own error."}, "search": ["the learned potential PET-MAD, with D3's dispersion, relaxed 32 placings of 2 pairs of endings, and has a work of separation of 1.04 J/m² for this one", "Mg₃P₂ ends, before relaxing and in one cell of its face, in Mg₄P₃, Mg₂P at 0.4 Å, Mg₃P₃ at 2.2 Å, Mg₃P at 2.5 Å", "GeTe ends, before relaxing and in one cell of its face, in GeTe, GeTe at 2.1 Å"], "other_endings": ["in the same DFT with Mg₃P₂ ending in Mg₃P₃, Mg₃P at 0.5 Å, Mg₄P₃ at 2.3 Å, Mg₂P at 2.5 Å, which ranks 0.01 J/m² behind: valence offset +1.70 eV, conduction offset −0.25 eV, dipole +0.82 eV and work of separation 0.95 J/m², with a bare ionisation energy of 5.45 eV for Mg₃P₂ and Ge–P nearest across (its joined cell's furthest atom, of Ge, moved 0.56 Å)", "another pair of endings ties with the first, in this ranking or in the potential's alone, so its values could have come first"], "bonding": "shortest distance across 2.45 Å (Ge–P, the film's atom first); contacts within 1.17 times their covalent radii and 0.7 Å of both atoms' shortest: Ge–P 3.0 per nm² at 2.45–2.66 Å, Te–Mg 5.9 per nm² at 2.76–2.96 Å, Ge–Mg 3.9 per nm² at 2.79–3.04 Å", "structure": {"cell_A": [[10.365, 0.0, 0.0], [-3.455, 9.772, 0.0], [0.0, 0.0, 56.0]], "symbols": "Mg Mg P Mg P P Mg P Mg Mg P Mg Mg Mg P P Mg Mg Mg P Mg Mg P Mg P P Mg P Mg Mg P Mg Mg Mg P P Mg Mg Mg P Mg Mg P Mg P P Mg P Mg Mg P Mg Mg Mg P P Mg Mg Mg P Mg Mg P Mg P P Mg P Mg Mg P Mg Mg Mg P P Mg Mg Mg P Mg Mg P Mg P P Mg P Mg Mg P Mg Mg Mg P P Mg Mg Mg P Ge Te Ge Te Ge Te Ge Te Ge Te Ge Te Ge Te Ge Te Ge Te Ge Te Ge Te Ge Te Ge Te Ge Te Ge Te Ge Te Ge Te Ge Te Ge Te Ge Te Ge Te Ge Te Ge Te Ge Te Ge Te Ge Te Ge Te Ge Te Ge Te Ge Te Ge Te Ge Te Ge Te Ge Te Ge Te Ge Te Ge Te Ge Te Ge Te Ge Te Ge Te Ge Te Ge Te Ge Te", "substrate_atoms": 100, "positions_from_the_learned_potential_A": [[0.94, 4.81, 6.92], [4.31, 2.54, 6.9], [4.99, 0.21, 6.76], [7.43, 6.69, 7.18], [1.79, 2.48, 6.99], [5.17, 7.39, 6.92], [2.83, 7.98, 7.2], [-1.51, 4.7, 7.14], [-0.65, 2.34, 7.45], [2.65, 0.11, 7.5], [1.91, 6.11, 8.82], [5.89, 8.78, 8.88], [5.91, 1.01, 8.95], [4.55, 5.99, 8.92], [5.06, 3.52, 9.13], [-1.92, 8.3, 9.05], [7.56, 3.78, 9.19], [2.45, 3.57, 9.26], [-0.6, 6.09, 9.22], [8.47, 1.34, 9.32], [-0.84, 9.65, 10.95], [2.42, 7.32, 11.0], [5.01, 7.45, 11.03], [-0.61, 2.58, 11.19], [-1.72, 4.9, 11.22], [5.18, 0.01, 11.23], [7.49, 7.2, 11.28], [1.89, 2.33, 11.4], [4.51, 2.47, 11.43], [7.74, 0.1, 11.49], [-1.56, 8.44, 13.13], [7.52, 3.68, 13.19], [4.51, 6.28, 13.19], [-0.61, 6.0, 13.24], [1.89, 6.34, 13.33], [8.8, 1.45, 13.33], [2.4, 3.87, 13.41], [0.97, 8.79, 13.46], [0.97, 0.98, 13.47], [5.02, 3.78, 13.53], [4.42, 9.77, 15.17], [-2.63, 7.52, 15.22], [8.47, 5.0, 15.24], [4.28, 2.16, 15.39], [5.18, 7.33, 15.44], [1.73, 2.44, 15.44], [-0.83, 2.73, 15.5], [1.89, 9.66, 15.64], [2.63, 7.14, 15.66], [5.94, 4.89, 15.72], [8.8, 1.11, 17.36], [2.49, 3.9, 17.42], [-0.97, 5.87, 17.42], [1.06, 1.01, 17.47], [-1.89, 8.32, 17.56], [5.02, 3.43, 17.56], [0.61, 8.66, 17.64], [5.85, 8.37, 17.7], [6.3, 1.2, 17.7], [1.56, 6.22, 17.76], [6.08, 4.79, 19.4], [9.31, 2.41, 19.45], [1.56, 2.56, 19.47], [2.85, 7.46, 19.62], [5.18, -0.0, 19.67], [-1.73, 4.89, 19.67], [4.06, 2.31, 19.73], [5.35, 7.21, 19.87], [-2.4, 7.36, 19.9], [0.83, 4.98, 19.95], [5.35, 3.55, 21.59], [0.59, 8.57, 21.63], [1.05, 1.37, 21.62], [6.31, 1.1, 21.69], [8.8, 1.45, 21.79], [1.88, 6.34, 21.81], [5.86, 8.76, 21.84], [7.88, 3.89, 21.89], [4.4, 5.87, 21.9], [-1.9, 8.66, 22.01], [0.98, 4.87, 23.62], [4.3, 2.61, 23.65], [5.01, 0.11, 23.68], [7.71, 7.06, 23.87], [1.75, 2.45, 23.83], [5.16, 7.34, 23.88], [2.61, 7.63, 23.97], [-1.54, 4.79, 24.04], [-0.78, 2.24, 24.11], [2.5, 0.02, 24.21], [1.83, 6.03, 25.87], [5.87, 8.79, 25.85], [5.9, 0.91, 25.87], [4.47, 5.88, 25.8], [4.97, 3.44, 26.03], [-1.99, 8.43, 26.02], [7.49, 3.72, 25.87], [2.4, 3.47, 26.05], [-0.69, 6.16, 26.07], [8.37, 1.34, 26.14], [2.98, 5.29, 48.96], [4.55, 7.51, 49.24], [2.93, 8.87, 47.36], [1.12, 6.3, 47.13], [2.99, 5.31, 44.83], [4.57, 7.53, 44.91], [2.88, 8.81, 42.88], [1.15, 6.36, 42.88], [2.88, 5.14, 40.79], [4.61, 7.58, 40.79], [2.88, 8.81, 38.69], [1.15, 6.36, 38.69], [2.88, 5.14, 36.6], [4.61, 7.58, 36.6], [2.88, 8.81, 34.5], [1.15, 6.36, 34.5], [2.78, 5.37, 32.4], [4.6, 7.52, 32.41], [2.81, 8.96, 30.27], [1.11, 6.36, 30.31], [2.7, 5.49, 28.23], [4.62, 7.51, 28.19], [6.43, 2.85, 48.96], [8.01, 5.06, 49.24], [6.38, 6.42, 47.36], [4.57, 3.86, 47.13], [6.45, 2.87, 44.83], [8.02, 5.09, 44.91], [6.33, 6.36, 42.88], [4.61, 3.92, 42.88], [6.33, 2.7, 40.79], [8.06, 5.14, 40.79], [6.33, 6.36, 38.69], [4.61, 3.92, 38.69], [6.33, 2.7, 36.6], [8.06, 5.14, 36.6], [6.33, 6.36, 34.5], [4.61, 3.92, 34.5], [6.27, 2.92, 32.41], [8.03, 5.11, 32.43], [6.32, 6.48, 30.26], [4.53, 3.9, 30.33], [6.03, 2.82, 28.33], [8.08, 5.11, 28.27], [-0.48, 7.73, 48.96], [4.55, 0.18, 49.24], [2.93, 1.54, 47.36], [-2.34, 8.75, 47.13], [-0.46, 7.76, 44.83], [4.57, 0.2, 44.91], [2.88, 1.48, 42.88], [-2.3, 8.81, 42.88], [-0.58, 7.58, 40.79], [4.61, 0.26, 40.79], [2.88, 1.48, 38.69], [-2.3, 8.81, 38.69], [-0.58, 7.58, 36.6], [4.61, 0.26, 36.6], [2.88, 1.48, 34.5], [-2.3, 8.81, 34.5], [-0.66, 7.79, 32.36], [4.61, 0.19, 32.4], [2.82, 1.62, 30.29], [-2.35, 8.78, 30.29], [-0.84, 7.99, 28.13], [4.57, 0.23, 28.25], [9.89, 0.4, 48.96], [1.1, 2.62, 49.24], [-0.53, 3.98, 47.36], [8.03, 1.42, 47.13], [9.9, 0.43, 44.83], [1.11, 2.65, 44.91], [-0.58, 3.92, 42.88], [8.06, 1.48, 42.88], [9.79, 0.26, 40.79], [1.15, 2.7, 40.79], [-0.58, 3.92, 38.69], [8.06, 1.48, 38.69], [9.79, 0.26, 36.6], [1.15, 2.7, 36.6], [-0.58, 3.92, 34.5], [8.06, 1.48, 34.5], [9.71, 0.45, 32.4], [1.13, 2.64, 32.43], [-0.57, 4.06, 30.27], [8.02, 1.47, 30.32], [9.57, 0.67, 28.17], [1.07, 2.65, 28.32]], "relaxed_positions_A": [[0.94, 4.81, 6.92], [4.31, 2.54, 6.9], [4.99, 0.21, 6.76], [7.43, 6.69, 7.18], [1.79, 2.48, 6.99], [5.17, 7.39, 6.92], [2.83, 7.98, 7.2], [-1.51, 4.7, 7.14], [-0.65, 2.34, 7.45], [2.65, 0.11, 7.5], [1.91, 6.11, 8.82], [5.89, 8.78, 8.88], [5.91, 1.01, 8.95], [4.55, 5.99, 8.92], [5.06, 3.52, 9.13], [-1.92, 8.3, 9.05], [7.56, 3.78, 9.19], [2.45, 3.57, 9.26], [-0.6, 6.09, 9.22], [8.47, 1.34, 9.32], [-0.84, 9.65, 10.95], [2.42, 7.32, 11.0], [5.01, 7.45, 11.03], [-0.61, 2.58, 11.19], [-1.72, 4.9, 11.22], [5.18, 0.01, 11.23], [7.49, 7.2, 11.28], [1.89, 2.33, 11.4], [4.51, 2.47, 11.43], [7.74, 0.1, 11.49], [-1.56, 8.44, 13.13], [7.52, 3.68, 13.19], [4.51, 6.28, 13.19], [-0.61, 6.0, 13.24], [1.89, 6.34, 13.33], [8.8, 1.45, 13.33], [2.4, 3.87, 13.41], [0.97, 8.79, 13.46], [0.97, 0.98, 13.47], [5.02, 3.78, 13.53], [4.42, 9.77, 15.17], [-2.63, 7.52, 15.22], [8.47, 5.0, 15.24], [4.28, 2.16, 15.39], [5.18, 7.33, 15.44], [1.73, 2.44, 15.44], [-0.83, 2.73, 15.5], [1.89, 9.66, 15.64], [2.63, 7.14, 15.66], [5.94, 4.89, 15.72], [8.8, 1.11, 17.36], [2.49, 3.9, 17.42], [-0.97, 5.87, 17.42], [1.06, 1.01, 17.47], [-1.89, 8.32, 17.56], [5.02, 3.43, 17.56], [0.61, 8.66, 17.64], [5.85, 8.37, 17.7], [6.3, 1.2, 17.7], [1.56, 6.22, 17.76], [6.08, 4.79, 19.4], [9.31, 2.41, 19.45], [1.56, 2.56, 19.47], [2.85, 7.46, 19.62], [5.18, 0.0, 19.67], [-1.73, 4.89, 19.67], [4.06, 2.31, 19.73], [5.35, 7.21, 19.87], [-2.4, 7.36, 19.9], [0.83, 4.98, 19.95], [5.36, 3.55, 21.58], [0.59, 8.57, 21.65], [1.06, 1.36, 21.63], [6.32, 1.1, 21.7], [8.81, 1.45, 21.8], [1.89, 6.35, 21.8], [5.85, 8.76, 21.87], [7.88, 3.9, 21.91], [4.4, 5.86, 21.92], [-1.9, 8.65, 22.02], [0.99, 4.88, 23.63], [4.3, 2.63, 23.66], [5.01, 0.12, 23.69], [7.72, 7.06, 23.9], [1.75, 2.45, 23.83], [5.16, 7.32, 23.9], [2.6, 7.63, 23.99], [-1.54, 4.79, 24.07], [-0.78, 2.23, 24.14], [2.5, 0.02, 24.24], [1.84, 6.01, 25.87], [5.87, 8.78, 25.87], [5.87, 0.92, 25.91], [4.46, 5.86, 25.83], [4.96, 3.43, 26.03], [-1.98, 8.43, 26.05], [7.47, 3.72, 25.89], [2.4, 3.45, 26.06], [-0.67, 6.14, 26.11], [8.35, 1.33, 26.16], [2.98, 5.28, 49.0], [4.55, 7.49, 49.27], [2.93, 8.85, 47.39], [1.12, 6.29, 47.17], [2.99, 5.3, 44.86], [4.57, 7.52, 44.94], [2.88, 8.79, 42.92], [1.15, 6.35, 42.92], [2.88, 5.13, 40.82], [4.61, 7.57, 40.82], [2.88, 8.79, 38.73], [1.15, 6.35, 38.73], [2.88, 5.13, 36.63], [4.61, 7.57, 36.63], [2.88, 8.79, 34.54], [1.15, 6.35, 34.54], [2.78, 5.38, 32.46], [4.62, 7.53, 32.46], [2.78, 8.96, 30.31], [1.11, 6.39, 30.34], [2.71, 5.46, 28.32], [4.61, 7.52, 28.22], [6.43, 2.84, 49.0], [8.01, 5.05, 49.27], [6.38, 6.41, 47.39], [4.57, 3.85, 47.17], [6.45, 2.86, 44.86], [8.02, 5.08, 44.94], [6.34, 6.35, 42.92], [4.61, 3.91, 42.92], [6.34, 2.69, 40.82], [8.06, 5.13, 40.82], [6.34, 6.35, 38.73], [4.61, 3.91, 38.73], [6.34, 2.69, 36.63], [8.06, 5.13, 36.63], [6.34, 6.35, 34.54], [4.61, 3.91, 34.54], [6.27, 2.93, 32.48], [8.06, 5.11, 32.49], [6.3, 6.5, 30.28], [4.55, 3.93, 30.36], [6.08, 2.82, 28.42], [8.05, 5.1, 28.3], [-0.48, 7.72, 49.0], [4.55, 0.16, 49.27], [2.93, 1.53, 47.39], [-2.34, 8.73, 47.17], [-0.46, 7.74, 44.86], [4.57, 0.19, 44.94], [2.88, 1.47, 42.92], [-2.3, 8.79, 42.92], [-0.57, 7.57, 40.82], [4.61, 0.24, 40.82], [2.88, 1.47, 38.73], [-2.3, 8.79, 38.73], [-0.57, 7.57, 36.63], [4.61, 0.24, 36.63], [2.88, 1.47, 34.54], [-2.3, 8.79, 34.54], [-0.67, 7.81, 32.41], [4.62, 0.2, 32.46], [2.81, 1.63, 30.31], [-2.35, 8.81, 30.31], [-0.84, 8.01, 28.17], [4.55, 0.23, 28.3], [9.89, 0.39, 49.0], [1.1, 2.61, 49.27], [-0.53, 3.97, 47.39], [8.03, 1.41, 47.17], [9.9, 0.41, 44.86], [1.11, 2.63, 44.94], [-0.57, 3.91, 42.92], [8.06, 1.47, 42.92], [9.79, 0.24, 40.82], [1.15, 2.69, 40.82], [-0.57, 3.91, 38.73], [8.06, 1.47, 38.73], [9.79, 0.24, 36.63], [1.15, 2.69, 36.63], [-0.57, 3.91, 34.54], [8.06, 1.47, 34.54], [9.72, 0.46, 32.47], [1.15, 2.65, 32.48], [-0.6, 4.06, 30.31], [8.02, 1.48, 30.33], [9.57, 0.69, 28.2], [1.07, 2.68, 28.36]], "largest_force_eV_per_A": 0.032}, "run_times": ["structure search with the learned potential PET-MAD and D3 (188 atoms): 409 s on 16 vCPUs (AMD EPYC).", "r²SCAN+rVV10 potentials and edges of a bulk crystal in our DFT code, 2 runs (2 to 40 atoms): 3 to 16 s each on 16 vCPUs (AMD EPYC, Intel Xeon).", "HSE06 band edges of a bulk crystal in our DFT code, 2 runs (2 to 40 atoms): 5 to 53 s each on 16 vCPUs (AMD EPYC, Intel Xeon).", "r²SCAN+rVV10 relaxation of a slab in our DFT code, 5 runs (88 to 188 atoms): 86 to 1,084 s each on 16 vCPUs (AMD EPYC, Intel Xeon).", "r²SCAN+rVV10 single point of a slab in our DFT code, 5 runs (88 to 188 atoms): 28 to 235 s each on 16 vCPUs (AMD EPYC, Intel Xeon)."]}